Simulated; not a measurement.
{"formula": "Ti3AsTe3", "space_group": "P6_3/m", "property": "magnetic ground state among collinear orders", "method": {"name": "r²SCAN+rVV10", "program": "dft", "known_error": "On metals with no moment on V to Ni or in an f shell in our tests, it told rightly whether a magnet has a net moment or is an antiferromagnet in 4 of 7, gave moments to 7 of 18 that have no magnetic order, and made weak magnets' moments several times too large. Its competing phases and elements may have used any of our builds. Put on one zero, their energies agreed within 0.13 meV per atom in nine of ten, but about one magnetic run in fifty ended in another state."}, "notes": ["The moments are spins alone, and a site's is that within a sphere whose radius is about 0.4 of its atom's shortest bond.", "The values with spin–orbit coupling rest on a further run, with no atom moved and the spins started along c. All the others leave it out."], "caution": "Some of these results are doubtful; see the notes after them.", "structure": {"cell": {"a": 10.418, "c": 3.71}, "sites": [["Ti", "6h", 0.5037, 0.1448, 0.25], ["As", "2c", "1/3", "2/3", 0.25], ["Te", "6h", 0.3427, 0.2991, 0.25]], "relaxed_in": "r²SCAN+rVV10", "starting_structure": "a guess, made by putting other elements into another crystal's structure, and relaxing or resizing it with learned potentials"}, "values": {"magnetic_order": "ferromagnetic", "kind_of_order_is_decided_in_this_method": false, "net_moment_μB_per_formula_unit": 1.03, "magnetisation_T": 0.069, "site_moments_μB": {"Ti": [0.53, -0.2], "Te": [0.0, -0.04]}, "spin_polarisation_at_fermi_level_percent": -24, "with_spin_orbit": {"sizes_of_spin_moments_μB": {"Ti": {"from": 0.21, "to": 0.5}}, "net_spin_moment_μB_per_formula_unit": 0.94}, "without_it_on_the_same_k_points": {"sizes_of_spin_moments_μB": {"Ti": {"from": 0.2, "to": 0.5}}, "net_spin_moment_μB_per_formula_unit": 0.93}, "list_of_orders": [{"order": "parallel spins", "energy_meV_per_magnetic_atom": -2.0}, {"order": "spins opposed in none of the Ti–Ti pairs at 3.19 Å and half at 3.51 Å (0.2 μB on Ti)", "energy_meV_per_magnetic_atom": -1.6}, {"order": "parallel spins (0.2 μB on Ti)", "energy_meV_per_magnetic_atom": 0}, {"order": "parallel spins (0.3 μB on only 2/3 of the Ti)", "energy_meV_per_magnetic_atom": 0.1}]}, "ground_state": {"method": "r²SCAN+rVV10", "program": "dft", "energy_above_hull_meV_per_atom": 1}, "notes_on_the_results": {"notes": ["By their coarse meshes of k-points, the list's energies can be several meV off.", "The polarisation is averaged over about 0.1 eV, and is negative since it favours the minority spin.", "The magnetic order is undecided, since the lowest states are too close to rank with confidence. One of them has opposed spins and no net moment, and the values are for another. DFT often gives a metal weak moments that the real one lacks, so this one's may not be real.", "This is the lowest state found from 11 collinear starts. The list's distances and energies, per magnetic atom, are from rougher runs with fewer k-points, on the structure relaxed from parallel spins. With the two compared states relaxed and with the full k-points, the best other state lies 3.5 meV per magnetic atom higher. The list leaves out further states, from +0.2 up. The atoms that count as magnetic here are 2/3 of the Ti.", "In its magnetic order, a distortion strains the crystal by up to 0.5% and shifts atoms by up to 0.03 Å, which is averaged out in the structure that is given."]}}